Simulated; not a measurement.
{"series": "Adsorption of compounds of Hf on bare wurtzite ZnO(10-10)", "what_changes": "the ligands", "about": "These values are gathered from the members' own records, and the series may have further members that aren't given here. A pair of members is compared in the methods that have both. The methods disagree on it if two put it in opposite orders, each by more than any stated margin, and it's otherwise too close to tell if one is within that margin. Signs are counted likewise. A percentage is null where the mean size is within the margin. Agreement between methods doesn't show that they're right.", "quantities": [{"quantity": "adsorption energy, in eV", "methods_and_checks": ["Plane-wave PAW DFT, with one adsorbate in a periodic slab's cell. A learned potential proposed the poses, r²SCAN+rVV10 relaxed the best, and the other functionals took its lowest structure, which they relaxed again on metals and left as it was elsewhere, so another form may be lower in them. Each value is for the lowest structure found in which the adsorbate stays whole, counted from the clean slab and the free adsorbate, and is negative for binding. A member that reacted in every start, or in effect in its lowest structure, is missing. Reactions weren't searched for and no barrier was calculated, so a member with no remark on a lower product may be only metastable too. Members can also differ in their cell, as each one's coverage shows, and unlike surfaces in their slab's thickness and in how fully they're ended."], "members": [{"member": "HfCl4", "note": "0.7 per nm²; Hf bonded to the surface's O at 2.02 Å; its class is unchecked against measurements", "r²SCAN+rVV10": -4.05, "rev-vdW-DF2": -3.44, "RPBE-D3": -3.36, "HSE06-D3": -4.24, "ωB97M-V": -4.22}, {"member": "Hf(NMe2)4", "note": "0.5 per nm²; Hf bonded to the surface's O at 2.17 Å; its class is unchecked against measurements", "r²SCAN+rVV10": -4.02, "rev-vdW-DF2": -3.34, "RPBE-D3": -3.72, "HSE06-D3": -3.86, "ωB97M-V": -4.22}, {"member": "HfCp(NMe2)3", "note": "0.5 per nm²; Hf bonded to the surface's O at 2.12 Å, with 1 Hf–N bond much stretched; its class is unchecked against measurements; its own record has a doubt", "r²SCAN+rVV10": -3.02, "rev-vdW-DF2": -2.46, "RPBE-D3": -2.87, "HSE06-D3": -3.04, "ωB97M-V": -3.18}, {"member": "Hf(NEtMe)4", "note": "0.5 per nm²; Hf bonded to the surface's O at 2.07 Å; its class is unchecked against measurements", "r²SCAN+rVV10": -3.88, "rev-vdW-DF2": -3.22, "RPBE-D3": -3.77, "HSE06-D3": -3.9, "ωB97M-V": -4.07}], "agreement": {"margin": 0.05, "all methods": {"on_each_member's_sign": {"agree": 4, "disagree": 0}, "on_each_pair's_order": {"agree": 3, "disagree": 2, "too_close_to_tell": 1}}, "rev-vdW-DF2 against r²SCAN+rVV10": {"on_each_member's_sign": {"agree": 4, "disagree": 0}, "on_each_pair's_order": {"agree": 5, "disagree": 0, "too_close_to_tell": 1}, "mean_difference": 0.627, "mean_absolute_difference_as_percent_of_the_mean_size": 16.8, "mean_absolute_difference_in_changes_between_members_as_percent_of_their_mean_size": 12.7}, "RPBE-D3 against r²SCAN+rVV10": {"on_each_member's_sign": {"agree": 4, "disagree": 0}, "on_each_pair's_order": {"agree": 3, "disagree": 1, "too_close_to_tell": 2}, "mean_difference": 0.312, "mean_absolute_difference_as_percent_of_the_mean_size": 8.4, "mean_absolute_difference_in_changes_between_members_as_percent_of_their_mean_size": 58.5}, "HSE06-D3 against r²SCAN+rVV10": {"on_each_member's_sign": {"agree": 4, "disagree": 0}, "on_each_pair's_order": {"agree": 4, "disagree": 0, "too_close_to_tell": 2}, "mean_difference": -0.0175, "mean_absolute_difference_as_percent_of_the_mean_size": 2.6, "mean_absolute_difference_in_changes_between_members_as_percent_of_their_mean_size": 32.5}, "ωB97M-V against r²SCAN+rVV10": {"on_each_member's_sign": {"agree": 4, "disagree": 0}, "on_each_pair's_order": {"agree": 5, "disagree": 0, "too_close_to_tell": 1}, "mean_difference": -0.18, "mean_absolute_difference_as_percent_of_the_mean_size": 4.8, "mean_absolute_difference_in_changes_between_members_as_percent_of_their_mean_size": 4.3}}}]}